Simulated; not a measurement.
{"property": "local vibrational modes of a defect", "host": "α-Al₂O₃", "formula": "Al2O3", "defect": "N on a site of O paired with an interstitial H", "symbol": "N_O–H_i", "charge": "0", "space_group_of_the_host": "R-3c", "series": ["Local modes of an interstitial H paired with another defect, in α-Al₂O₃", "Local modes of N_O–H_i in α-Al₂O₃, by charge", "Local modes of N_O–H_i(0) across hosts"], "method": "Every value is calculated by DFT, and not measured, in the plane-wave PAW program VASP 6.6.1, and is in the meta-GGA r²SCAN unless it's under another method's name. The cell has 80 sites, on the lattice of r²SCAN in our DFT code, with one mean-value k-point, a cutoff of 500 eV and the PAW files Al, H_GW, N_GW_new and O_GW_new. Each run began with a rough one in PBEsol. The form and spin that it starts from were the lowest at this charge in HSE06, in a search of many sites, shapes and spins in our DFT code, on an earlier build, in which this charge is stable for some Fermi levels. That leaves out states whose carrier spreads into the host's bands. Such a search misses a lower form in about 4% of cases. r²SCAN relaxed that start, and moved each light atom (H#2 and N#1) by ±0.02 Å along three axes. The other force constants began as the perfect supercell's in r²SCAN, with guessed springs for new bonds. Those that a local mode needs were then calculated, by further moves along it, until at least 95% of it lay along calculated moves. That analysis is by our own code. To compare methods, the screened hybrid HSE06 and the GGAs PBEsol and RPBE were each set to relax the defect in that cell, and to move it there along the highest of those modes, up to three (only the highest of a degenerate set), allowing for a small change in their shape. All keep that one lattice. Each method's own would change its values. A stretch's anharmonic levels solve Schrödinger's equation on r²SCAN's curve along that mode alone. That leaves out its coupling to bends, rotation and the neighbours' own motion, which matters most for H between two atoms or in a strong hydrogen bond. There is no dispersion term, spin–orbit coupling, temperature or zero-point expansion of the lattice.", "lab_check": "For modes of H, r²SCAN passed a check against 43 measured lines, mostly stretches, in Si, Ge, III–V and II–VI compounds and oxides. Taking the anharmonic fundamental where one is given, it was 3.3% off on average and 12% at worst, and its changes between defects in one host were 15% off, with the right sign in all 61 that were over 3%. Ten of those stretches have only a harmonic value, which was 5% too high on average. With the same anharmonic shifts, HSE06 was about 4% off (mostly too high), PBEsol 6% (mostly too low) and RPBE 3%. For modes of heavier atoms, r²SCAN passed a check against 45 measured lines in semiconductors, with none in an oxide. It found no mode for one. Its harmonic values of the rest were 2.0% off on average and 9% at worst, and its changes between defects in one host were 8% off, with the right sign in 269 of the 270 that were over 3%. HSE06 was about 2% off, and PBEsol and RPBE 3 to 4% too low. Over both H and heavier atoms, 45 isotope shifts were 4.6% off. Most of the measured lines were read in abstracts, reviews and tables, and no mode in a gap of the host's bands was among them.", "known_error": "In 95 defects in oxides, nitrides and other crystals with wide gaps, a cell of about twice this size changed local modes by 0.5% on average and 2.6% at most, but for one that relaxed otherwise. A 2×2×2 k-mesh changed those of about 120 defects by 0.2% on average and 3% at most. Harder PAW files at 950 eV changed 115 defects' modes by 0.5% on average and 7% at most. Moving every atom changed three defects' by at most 0.2%. A mode near a band's edge can count as local in one cell and not in another, and one can be missed if it's weakly localised, above all in a gap, or if it lies mostly on a displaced neighbour. Under 1,000 cm⁻¹ HSE06's values, which come from its forces, are now and then rough. ", "definitions": "A local mode here lies outside the perfect crystal's phonon bands (over 1% above their top, or in a gap and 2.5% clear of them), and has at least 30% of its kinetic energy on the light atoms and their neighbours. The defect's other atoms may have modes of their own, which are given apart, and only where they were calculated and lie over 2% above the bands. The point group is that of the atoms within about 3 Å of the defect, to 0.05 Å. Modes that it makes degenerate are given as one, at their mean, since the cell's shape and its k-points can split them, and can lower the point group too. Wavenumbers are harmonic unless they're called anharmonic, and are for each element's commonest isotope. Whether a mode shows in infrared absorption or Raman scattering isn't calculated. A light atom's force constants and own wavenumbers are with every other atom held, along its three principal axes, and aren't lines of a spectrum. Its quartiles are those of the wavenumbers among which its kinetic energy along that axis is shared once all atoms move. Inside the host's bands these are rough, since they rest mostly on the perfect crystal's force constants, and are no sharp lines. A small v is a vacancy.", "structure_in_r²SCAN": {"shape": "One N lies on a 4-fold site of O, with 1 H at 1.02 Å and 4 Al at 1.88 to 2.03 Å. One H lies between the sites, with 1 N at 1.02 Å, 2 O at 1.87 to 2.20 Å and 2 Al at 1.96 to 2.00 Å. Those two atoms are 1.02 Å apart.", "point_group": "C1", "atoms_Å": {"N#1": "0.000 0.000 0.000", "H#2": "-0.519 0.510 -0.715", "Al#3": "1.702 0.055 -0.805", "Al#4": "-0.719 1.476 0.981", "Al#5": "-0.698 -1.390 -1.299", "Al#6": "-0.747 -1.286 1.336", "O#7": "-1.634 0.041 -2.140"}, "largest_force_left_eV/Å": 0.007}, "electrons_in_r²SCAN": {"net_spin_μB": 0, "least_gap_within_one_spin_at_the_k_point_eV": 7.74, "energies_of_other_net_spins_above_it_unrelaxed_eV": {"2 μB": 7.93}}, "top_of_the_host's_phonon_bands_in_r²SCAN": "877 cm⁻¹, from the force constants of a perfect cell of 190 sites. Those lack the long-range field of the longest longitudinal optical waves, which may lie higher, or in a gap. Without that field a gap among the optical bands can also close, and a mode in it then isn't listed.", "local_modes": [{"r²SCAN_wavenumber_cm⁻¹": 3387, "degeneracy": 1, "lies": "286% above the host's phonon bands", "motion": "It mainly stretches N#1–H#2.", "shares_of_its_kinetic_energy": {"H#2": 0.94, "N#1": 0.06}, "moves_for_a_longest_of_1": {"N#1": "0.03 -0.03 0.05", "H#2": "-0.50 0.50 -0.71"}, "changes_of_bonds_with_those_moves": {"N#1–H#2": 1.07}, "direction_of_H#2's_move": "45° from the c axis", "isotopes_in_r²SCAN": [{"change": "D in place of H at H#2", "wavenumber_cm⁻¹": 2470, "shift_cm⁻¹": -917.6, "ratio_of_H's_to_D's": 1.372}, {"change": "¹⁵N in place of ¹⁴N at N#1", "wavenumber_cm⁻¹": 3380, "shift_cm⁻¹": -6.8}], "anharmonic_in_r²SCAN": {"fundamental_cm⁻¹": 3239, "change_from_the_harmonic_%": -4.4, "first_overtone_cm⁻¹": 6325, "fundamental_with_D_cm⁻¹": 2391, "ratio_of_H's_to_D's": 1.355, "change_in_N#1–H#2_in_Å_and_energy_in_eV": ["-0.262 2.596", "-0.131 0.460", "0.000 0.000", "0.131 0.259", "0.262 0.803", "0.393 1.423"]}, "by_method_cm⁻¹": {"r²SCAN": 3387, "HSE06": 3417, "PBEsol": 3220, "RPBE": 3301}, "methods'_range_as_%_of_their_mean": 5.9}, {"r²SCAN_wavenumber_cm⁻¹": 1257, "degeneracy": 1, "lies": "43% above the host's phonon bands", "motion": "H#2 moves across its bond to N#1: a bend, or wag.", "shares_of_its_kinetic_energy": {"H#2": 0.96}, "moves_for_a_longest_of_1": {"H#2": "0.20 -0.72 -0.66"}, "direction_of_H#2's_move": "49° from the c axis", "isotopes_in_r²SCAN": [{"change": "D in place of H at H#2", "wavenumber_cm⁻¹": 919, "shift_cm⁻¹": -337.1, "ratio_of_H's_to_D's": 1.367}], "by_method_cm⁻¹": {"r²SCAN": 1257, "HSE06": 1266, "PBEsol": 1241, "RPBE": 1243}, "methods'_range_as_%_of_their_mean": 2.0}, {"r²SCAN_wavenumber_cm⁻¹": 982, "degeneracy": 1, "lies": "12% above the host's phonon bands", "motion": "H#2 moves across its bond to N#1: a bend, or wag.", "shares_of_its_kinetic_energy": {"H#2": 0.58, "N#1": 0.27}, "moves_for_a_longest_of_1": {"N#1": "-0.15 -0.03 0.09", "H#2": "0.84 0.49 -0.24"}, "changes_of_bonds_with_those_moves": {"N#1–Al#3": 0.2, "N#1–Al#6": -0.15}, "direction_of_H#2's_move": "76° from the c axis", "isotopes_in_r²SCAN": [{"change": "D in place of H at H#2", "no_value": "It then mixes with other modes, or no longer counts as local."}, {"change": "¹⁵N in place of ¹⁴N at N#1", "wavenumber_cm⁻¹": 973, "shift_cm⁻¹": -8.5}], "by_method_cm⁻¹": {"r²SCAN": 982, "HSE06": 986, "PBEsol": 951, "RPBE": 964}, "methods'_range_as_%_of_their_mean": 3.6}], "light_atoms_in_r²SCAN": [{"atom": "H#2", "neighbours_Å": {"N#1": 1.02}, "nearest_N_O_or_F_that_it_faces": "O#7, at 1.87 Å from it and 2.69 Å from N#1, with an angle of 135° at the H", "principal_axes": [{"axis": "-0.50 0.50 -0.71", "force_constant_eV/Å²": 40.0, "own_wavenumber_cm⁻¹": 3285, "quartiles_cm⁻¹": [3390, 3390, 3390]}, {"axis": "-0.19 0.73 0.66", "force_constant_eV/Å²": 5.64, "own_wavenumber_cm⁻¹": 1234, "quartiles_cm⁻¹": [1260, 1260, 1260]}, {"axis": "0.84 0.46 -0.27", "force_constant_eV/Å²": 2.81, "own_wavenumber_cm⁻¹": 871, "quartiles_cm⁻¹": [760, 980, 980]}], "harmonic_zero_point_energy_saved_by_D_meV": 95}, {"atom": "N#1", "neighbours_Å": {"H#2": 1.02, "Al#3": 1.884, "Al#4": 1.912, "Al#6": 1.999, "Al#5": 2.026}, "principal_axes": [{"axis": "-0.50 0.54 -0.68", "force_constant_eV/Å²": 49.6, "own_wavenumber_cm⁻¹": 981, "quartiles_cm⁻¹": [440, 510, 640]}, {"axis": "0.80 -0.01 -0.60", "force_constant_eV/Å²": 30.3, "own_wavenumber_cm⁻¹": 768, "quartiles_cm⁻¹": [660, 770, 980]}, {"axis": "0.33 0.84 0.43", "force_constant_eV/Å²": 20.2, "own_wavenumber_cm⁻¹": 627, "quartiles_cm⁻¹": [510, 620, 700]}]}], "bonds_by_method_Å": {"H#2···O#7": {"r²SCAN": 1.869, "HSE06": 1.862, "PBEsol": 1.845, "RPBE": 1.859}, "N#1–H#2": {"r²SCAN": 1.02, "HSE06": 1.02, "PBEsol": 1.038, "RPBE": 1.028}}, "host_crystal": {"primitive_cell_Å": ["-4.7596 0.0000 0.0000", "2.3798 -4.1219 0.0000", "-2.3798 1.3740 4.3321"], "supercell_matrices": {"80 sites": [[-2, -2, 0], [-2, 0, 0], [0, 0, -2]]}}, "run_times": ["r²SCAN relaxation, force constants and local modes, in VASP, in the small cell (81 atoms): 1,607 s on 16 vCPUs (AMD EPYC).", "HSE06 relaxation and displacements, in VASP, in the small cell (81 atoms): 1,045 s on 16 vCPUs (AMD EPYC).", "PBEsol relaxation and displacements, in VASP, in the small cell (81 atoms): 193 s on 16 vCPUs (AMD EPYC).", "RPBE relaxation and displacements, in VASP, in the small cell (81 atoms): 325 s on 16 vCPUs (Intel Xeon).", "r²SCAN single point at another spin, in VASP, in the small cell (81 atoms): 185 s on 16 vCPUs (AMD EPYC)."]}